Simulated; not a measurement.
{"series": "Thermal ALD on MnP-type RhSi(011) with SiH4 and then H2", "what_changes": "the metal's precursor", "about": "These values are gathered from the members' own records, and the series may have further members that aren't given here. A pair of members is compared in the methods that have both. The methods disagree on it if two put it in opposite orders, each by more than any stated margin, and it's otherwise too close to tell if one is within that margin. Signs are counted likewise. A percentage is null where the mean size is within the margin. Agreement between methods doesn't show that they're right.", "quantities": [{"quantity": "the lowest temperature at which the film grows, limited or not, in K"}, {"quantity": "the lowest temperature at which the precursor by itself goes on depositing its metal, or a carbide, nitride, oxide or phosphide of it, in K", "methods_and_checks": ["Our own mean-field simulations of thermal ALD on one face of the film, every 25 °C from 50 to 650 °C, with rate constants from plane-wave DFT: rev-vdW-DF2's structures and vibrations, and each functional's single points. The model has only the film's own surface and buries free carbon only where a quantity says so, so it can miss the decomposition that ends a real window. It assumes that by-products never return, so that an uphill cycle can run, that a dose of Si or B limits itself, and that just one layer of a compound film can react in a cycle, and mixes freely. It also assumes that H and a co-reactant's own species don't crowd the precursor's, though in DFT's layers they do. Many windows rest on that, so a note gives rev-vdW-DF2's value with shared crowding where it differs. Each cycle has its own list of steps, whose choice can change a carbon-bearing precursor's growth hundreds of times, and decide whether there is any. A full layer can jam, since a step's products need their whole size in it, which can give a false lack of growth. Growth counts as the film's where it's near its composition, the precursor doesn't go on depositing with its residues, and no one foreign solid stays favoured, with over one atom a nm² of its foreign elements on the face, through all the doses (in unlimited growth, the precursor's) of the last cycle, or of most of the last ones where they swing. One usually is after some dose, so a real film may be impure. Growth doesn't count as self-limited where a longer dose of the precursor, or of a co-reactant with Al or Zn, was found to raise the deposit steeply, to several layers. All four functionals put every checked deposition from a halide, a carbonyl or RuO4 too far uphill, by about half of its enthalpy's mean size, so a lack of growth, or etching, may be false even where they agree. This model missed our pass mark against published processes (70% of each outcome right, and temperatures within 50 K, better than guessing their median and 75% in order). So did an earlier version, whose cases guided its changes. It ran at its own doses, on flat faces, and is fitted to no case, but wasn't built blind to any. Growth counted, self-limited or not, at any temperature that the paper tried, unless one foreign solid stayed favoured. The figures are rev-vdW-DF2's. Its new cases are too few for a pass. Of 6 processes that grew the metal, it grew it in 3, but all of those are just old cases with one more dose. In 6 that grew an oxide or a nitride, it grew no metal, but nothing else either. For 7 precursors, its temperatures of decomposition were a mean 219 K from the published ones (42% of the absolute temperature; +162 K with its sign), or 120 K (23%; +40 K) if their carbon can become graphite, against 85 K for guessing their median. Many of the published ones are only upper bounds, and one is disputed. On the old cases, which are no test of the changes, it grew the metal in 19 of the 24 that did (RPBE in 4, and rev-vdW-DF2 in 2 if every adsorbate crowds every other), and wrongly in 3 of the 11 that didn't. It was off by 78 K (16%; +58 K) in 18 lowest reported temperatures of growth, against 47 K for guessing, and by 267 K (50%; +255 K) in 8 of decomposition, or 126 K (24%; +37 K) with graphite, against 86 K. Temperatures outside 50 to 650 °C count as those ends, and without graphite 9 of the 15 precursors didn't decompose below 650 °C. Most of the processes that grew the metal burn the ligands of Ru, Rh or Ir, and none confirms the model's growth from a chloride, or of a silicide or an aluminide. The model also missed our pass mark on published processes for Co, Cu, Ni, Pt, W and four nitrides, with no silicide or aluminide among them. They were listed beforehand, but the model was then changed after runs on closely related cycles, and a few weren't calculated. In rev-vdW-DF2 it grew the metal in 13 of 15 that did (7 if every adsorbate crowds every other, and 4 in RPBE), though two of those were only a Cu precursor's own decomposition. The count stayed at 13 until more of nitrogen's steps were added, which made it 14, but that came after these results had been seen, so the gain is no test. It grew the metal in just 2 of 12 more that had been set aside as poorer tests. It grew a conducting nitride in 2 of 10 that did, and only from 450 °C. Of 28 that gave an oxide, another nitride or nothing, it wrongly grew the conductor in 11 (4 with that crowding), and nothing in 14. With O₂ or O₃ as the only co-reactant, all 12 processes of Co, Cu, Ni and W really gave oxides, but it gave the metal in 7. It was off by a mean 122 K (23% of the absolute temperature; +89 K with its sign) in 11 lowest reported temperatures of growth, most of all on the nitrides, against 79 K for guessing their median. In 11 temperatures of decomposition, many only bounds and none on Cu or Ni, it was off by 264 K (51%; +264 K), or 135 K (26%; +84 K) with graphite, against 66 K. Those figures count as 650 °C the 2 that didn't grow below that, and the 7 that didn't decompose (1 with graphite)."], "members": [{"member": "Rh(C2H4)2Cp", "note": "No temperature can be given in rev-vdW-DF2, r²SCAN+rVV10, optB88-vdW and RPBE. The precursor's carbon has no sink in the model's main runs, so any that stays shuts the face, and limits the growth by assumption. A lack of deposition by the precursor alone, or a window's upper end, is therefore no sign that it's stable. In the other limit, if its carbon can also become graphite with no barrier, which may be too easy, the precursor alone first goes on depositing at 600 °C in rev-vdW-DF2."}, {"member": "Rh(CH2CHCH2)(CO)2", "note": "Any metal from the precursor by itself grows at this compound face's rates, though it would soon cover the face, so such growth may be false. The precursor's carbon has no sink in the model's main runs, so any that stays shuts the face, and limits the growth by assumption. A lack of deposition by the precursor alone, or a window's upper end, is therefore no sign that it's stable. In the other limit, if its carbon can also become graphite with no barrier, which may be too easy, the precursor alone first goes on depositing at 300 °C in rev-vdW-DF2.", "rev-vdW-DF2": 573.0, "r²SCAN+rVV10": 598.0, "optB88-vdW": 598.0, "RPBE": 498.0}, {"member": "Rh(CH2CHCH2)3", "note": "With shared crowding, 598 K. Its outcome depends on steps whose tops weren't found. Any metal from the precursor by itself grows at this compound face's rates, though it would soon cover the face, so such growth may be false. As the precursor lands, a ligand already lets go of much of its hold on the metal, so its binding includes that, and its first barriers aren't those of the whole molecule. Whether a search finds such a form is partly chance, and can make similar precursors' binding differ by over 2 eV. The precursor's carbon has no sink in the model's main runs, so any that stays shuts the face, and limits the growth by assumption. A lack of deposition by the precursor alone, or a window's upper end, is therefore no sign that it's stable. In the other limit, if its carbon can also become graphite with no barrier, which may be too easy, the precursor alone first goes on depositing at 300 °C in rev-vdW-DF2.", "rev-vdW-DF2": 573.0, "r²SCAN+rVV10": 623.0, "optB88-vdW": 623.0, "RPBE": 598.0}, {"member": "Rh(Me-amd)(CO)2", "note": "Any metal from the precursor by itself grows at this compound face's rates, though it would soon cover the face, so such growth may be false. As the precursor lands, a ligand already lets go of much of its hold on the metal, so its binding includes that, and its first barriers aren't those of the whole molecule. Whether a search finds such a form is partly chance, and can make similar precursors' binding differ by over 2 eV. The precursor's carbon has no sink in the model's main runs, so any that stays shuts the face, and limits the growth by assumption. A lack of deposition by the precursor alone, or a window's upper end, is therefore no sign that it's stable. In the other limit, if its carbon can also become graphite with no barrier, which may be too easy, the precursor alone first goes on depositing at 175 °C in rev-vdW-DF2.", "r²SCAN+rVV10": 473.0, "optB88-vdW": 423.0, "RPBE": 473.0}, {"member": "Rh(acac)(CO)2", "note": "No temperature can be given in r²SCAN+rVV10. Any metal from the precursor by itself grows at this compound face's rates, though it would soon cover the face, so such growth may be false. As the precursor lands, a ligand already lets go of much of its hold on the metal, so its binding includes that, and its first barriers aren't those of the whole molecule. Whether a search finds such a form is partly chance, and can make similar precursors' binding differ by over 2 eV. The precursor's carbon has no sink in the model's main runs, so any that stays shuts the face, and limits the growth by assumption. A lack of deposition by the precursor alone, or a window's upper end, is therefore no sign that it's stable. In the other limit, if its carbon can also become graphite with no barrier, which may be too easy, the precursor alone first goes on depositing at 575 °C in rev-vdW-DF2.", "rev-vdW-DF2": 848.0, "optB88-vdW": 898.0, "RPBE": 823.0}, {"member": "Rh(acac)3", "note": "No temperature can be given in r²SCAN+rVV10 and RPBE. With shared crowding, 748 K. Any metal from the precursor by itself grows at this compound face's rates, though it would soon cover the face, so such growth may be false. The precursor's carbon has no sink in the model's main runs, so any that stays shuts the face, and limits the growth by assumption. A lack of deposition by the precursor alone, or a window's upper end, is therefore no sign that it's stable.", "rev-vdW-DF2": 673.0, "optB88-vdW": 923.0}, {"member": "RhCl3", "note": "Any metal from the precursor by itself grows at this compound face's rates, though it would soon cover the face, so such growth may be false. In rev-vdW-DF2, if it is as volatile as RhI3, RhCl3's dose is over 10,000 times its vapour pressure at 50 to 575 °C, so it would probably just condense there. The model doesn't let it, so any growth there may be false. Near or below the simulated amounts of Cl*, DFT's layers rebuild the face or react, so their saturation is unsure, and a real face may go on reacting.", "rev-vdW-DF2": 423.0, "r²SCAN+rVV10": 498.0, "optB88-vdW": 423.0, "RPBE": 348.0}, {"member": "RhCp(CO)2", "note": "No temperature can be given in rev-vdW-DF2, r²SCAN+rVV10, optB88-vdW and RPBE. The precursor's carbon has no sink in the model's main runs, so any that stays shuts the face, and limits the growth by assumption. A lack of deposition by the precursor alone, or a window's upper end, is therefore no sign that it's stable. In the other limit, if its carbon can also become graphite with no barrier, which may be too easy, the precursor alone first goes on depositing at 625 °C in rev-vdW-DF2."}, {"member": "RhF6", "note": "None up to 923 K in rev-vdW-DF2, r²SCAN+rVV10, optB88-vdW and RPBE. Near or below the simulated amounts of F*, DFT's layers rebuild the face or react, so their saturation is unsure, and a real face may go on reacting."}, {"member": "RhH(PF3)4", "note": "None up to 923 K in RPBE. Any metal from the precursor by itself grows at this compound face's rates, though it would soon cover the face, so such growth may be false.", "rev-vdW-DF2": 848.0, "r²SCAN+rVV10": 848.0, "optB88-vdW": 773.0}, {"member": "[RhCl(CO)2]2", "note": "Any metal from the precursor by itself grows at this compound face's rates, though it would soon cover the face, so such growth may be false. The precursor's carbon has no sink in the model's main runs, so any that stays shuts the face, and limits the growth by assumption. A lack of deposition by the precursor alone, or a window's upper end, is therefore no sign that it's stable. RhCl3 (which is assumed to be as volatile as RhI3) leaves as fast as its vapour pressure in the model allows at 550 to 625 °C in r²SCAN+rVV10. That rate is an upper bound, and the pressure can be several powers of ten off, so any etching, onset or end of growth there is unsure. Near or below the simulated amounts of Cl*, DFT's layers rebuild the face or react, so their saturation is unsure, and a real face may go on reacting.", "rev-vdW-DF2": 598.0, "r²SCAN+rVV10": 648.0, "optB88-vdW": 623.0, "RPBE": 648.0}, {"member": "[RhCl(PF3)2]2", "note": "Any metal from the precursor by itself grows at this compound face's rates, though it would soon cover the face, so such growth may be false. Near or below the simulated amounts of Cl*, DFT's layers rebuild the face or react, so their saturation is unsure, and a real face may go on reacting.", "rev-vdW-DF2": 648.0, "r²SCAN+rVV10": 723.0, "optB88-vdW": 673.0, "RPBE": 748.0}]}, {"quantity": "the lowest temperature at which one dose of the precursor by itself leaves a C atom a nm² in broken ligands, in K", "methods_and_checks": ["Our own mean-field simulations of thermal ALD on one face of the film, every 25 °C from 50 to 650 °C, with rate constants from plane-wave DFT: rev-vdW-DF2's structures and vibrations, and each functional's single points. The model has only the film's own surface and buries free carbon only where a quantity says so, so it can miss the decomposition that ends a real window. It assumes that by-products never return, so that an uphill cycle can run, that a dose of Si or B limits itself, and that just one layer of a compound film can react in a cycle, and mixes freely. It also assumes that H and a co-reactant's own species don't crowd the precursor's, though in DFT's layers they do. Many windows rest on that, so a note gives rev-vdW-DF2's value with shared crowding where it differs. Each cycle has its own list of steps, whose choice can change a carbon-bearing precursor's growth hundreds of times, and decide whether there is any. A full layer can jam, since a step's products need their whole size in it, which can give a false lack of growth. Growth counts as the film's where it's near its composition, the precursor doesn't go on depositing with its residues, and no one foreign solid stays favoured, with over one atom a nm² of its foreign elements on the face, through all the doses (in unlimited growth, the precursor's) of the last cycle, or of most of the last ones where they swing. One usually is after some dose, so a real film may be impure. Growth doesn't count as self-limited where a longer dose of the precursor, or of a co-reactant with Al or Zn, was found to raise the deposit steeply, to several layers. All four functionals put every checked deposition from a halide, a carbonyl or RuO4 too far uphill, by about half of its enthalpy's mean size, so a lack of growth, or etching, may be false even where they agree. This model missed our pass mark against published processes (70% of each outcome right, and temperatures within 50 K, better than guessing their median and 75% in order). So did an earlier version, whose cases guided its changes. It ran at its own doses, on flat faces, and is fitted to no case, but wasn't built blind to any. Growth counted, self-limited or not, at any temperature that the paper tried, unless one foreign solid stayed favoured. The figures are rev-vdW-DF2's. Its new cases are too few for a pass. Of 6 processes that grew the metal, it grew it in 3, but all of those are just old cases with one more dose. In 6 that grew an oxide or a nitride, it grew no metal, but nothing else either. For 7 precursors, its temperatures of decomposition were a mean 219 K from the published ones (42% of the absolute temperature; +162 K with its sign), or 120 K (23%; +40 K) if their carbon can become graphite, against 85 K for guessing their median. Many of the published ones are only upper bounds, and one is disputed. On the old cases, which are no test of the changes, it grew the metal in 19 of the 24 that did (RPBE in 4, and rev-vdW-DF2 in 2 if every adsorbate crowds every other), and wrongly in 3 of the 11 that didn't. It was off by 78 K (16%; +58 K) in 18 lowest reported temperatures of growth, against 47 K for guessing, and by 267 K (50%; +255 K) in 8 of decomposition, or 126 K (24%; +37 K) with graphite, against 86 K. Temperatures outside 50 to 650 °C count as those ends, and without graphite 9 of the 15 precursors didn't decompose below 650 °C. Most of the processes that grew the metal burn the ligands of Ru, Rh or Ir, and none confirms the model's growth from a chloride, or of a silicide or an aluminide. The model also missed our pass mark on published processes for Co, Cu, Ni, Pt, W and four nitrides, with no silicide or aluminide among them. They were listed beforehand, but the model was then changed after runs on closely related cycles, and a few weren't calculated. In rev-vdW-DF2 it grew the metal in 13 of 15 that did (7 if every adsorbate crowds every other, and 4 in RPBE), though two of those were only a Cu precursor's own decomposition. The count stayed at 13 until more of nitrogen's steps were added, which made it 14, but that came after these results had been seen, so the gain is no test. It grew the metal in just 2 of 12 more that had been set aside as poorer tests. It grew a conducting nitride in 2 of 10 that did, and only from 450 °C. Of 28 that gave an oxide, another nitride or nothing, it wrongly grew the conductor in 11 (4 with that crowding), and nothing in 14. With O₂ or O₃ as the only co-reactant, all 12 processes of Co, Cu, Ni and W really gave oxides, but it gave the metal in 7. It was off by a mean 122 K (23% of the absolute temperature; +89 K with its sign) in 11 lowest reported temperatures of growth, most of all on the nitrides, against 79 K for guessing their median. In 11 temperatures of decomposition, many only bounds and none on Cu or Ni, it was off by 264 K (51%; +264 K), or 135 K (26%; +84 K) with graphite, against 66 K. Those figures count as 650 °C the 2 that didn't grow below that, and the 7 that didn't decompose (1 with graphite)."], "members": [{"member": "Rh(C2H4)2Cp", "note": "None up to 923 K in RPBE. Perhaps lower in rev-vdW-DF2 and r²SCAN+rVV10. The precursor's carbon has no sink in the model's main runs, so any that stays shuts the face, and limits the growth by assumption. A lack of deposition by the precursor alone, or a window's upper end, is therefore no sign that it's stable. In the other limit, if its carbon can also become graphite with no barrier, which may be too easy, the precursor alone first goes on depositing at 600 °C in rev-vdW-DF2.", "rev-vdW-DF2": 323.0, "r²SCAN+rVV10": 323.0, "optB88-vdW": 573.0}, {"member": "Rh(CH2CHCH2)(CO)2", "note": "Perhaps lower in optB88-vdW. With shared crowding, 498 K. Any metal from the precursor by itself grows at this compound face's rates, though it would soon cover the face, so such growth may be false. The precursor's carbon has no sink in the model's main runs, so any that stays shuts the face, and limits the growth by assumption. A lack of deposition by the precursor alone, or a window's upper end, is therefore no sign that it's stable. In the other limit, if its carbon can also become graphite with no barrier, which may be too easy, the precursor alone first goes on depositing at 300 °C in rev-vdW-DF2.", "rev-vdW-DF2": 348.0, "optB88-vdW": 323.0}, {"member": "Rh(CH2CHCH2)3", "note": "Perhaps lower in rev-vdW-DF2, r²SCAN+rVV10 and optB88-vdW. Its outcome depends on steps whose tops weren't found. Any metal from the precursor by itself grows at this compound face's rates, though it would soon cover the face, so such growth may be false. As the precursor lands, a ligand already lets go of much of its hold on the metal, so its binding includes that, and its first barriers aren't those of the whole molecule. Whether a search finds such a form is partly chance, and can make similar precursors' binding differ by over 2 eV. The precursor's carbon has no sink in the model's main runs, so any that stays shuts the face, and limits the growth by assumption. A lack of deposition by the precursor alone, or a window's upper end, is therefore no sign that it's stable. In the other limit, if its carbon can also become graphite with no barrier, which may be too easy, the precursor alone first goes on depositing at 300 °C in rev-vdW-DF2.", "rev-vdW-DF2": 323.0, "r²SCAN+rVV10": 323.0, "optB88-vdW": 323.0, "RPBE": 398.0}, {"member": "Rh(Me-amd)(CO)2", "note": "Perhaps lower in rev-vdW-DF2, r²SCAN+rVV10, optB88-vdW and RPBE. With shared crowding, 423 K. Any metal from the precursor by itself grows at this compound face's rates, though it would soon cover the face, so such growth may be false. As the precursor lands, a ligand already lets go of much of its hold on the metal, so its binding includes that, and its first barriers aren't those of the whole molecule. Whether a search finds such a form is partly chance, and can make similar precursors' binding differ by over 2 eV. The precursor's carbon has no sink in the model's main runs, so any that stays shuts the face, and limits the growth by assumption. A lack of deposition by the precursor alone, or a window's upper end, is therefore no sign that it's stable. In the other limit, if its carbon can also become graphite with no barrier, which may be too easy, the precursor alone first goes on depositing at 175 °C in rev-vdW-DF2.", "rev-vdW-DF2": 323.0, "r²SCAN+rVV10": 323.0, "optB88-vdW": 323.0, "RPBE": 323.0}, {"member": "Rh(acac)(CO)2", "note": "Perhaps lower in rev-vdW-DF2, r²SCAN+rVV10, optB88-vdW and RPBE. Any metal from the precursor by itself grows at this compound face's rates, though it would soon cover the face, so such growth may be false. As the precursor lands, a ligand already lets go of much of its hold on the metal, so its binding includes that, and its first barriers aren't those of the whole molecule. Whether a search finds such a form is partly chance, and can make similar precursors' binding differ by over 2 eV. The precursor's carbon has no sink in the model's main runs, so any that stays shuts the face, and limits the growth by assumption. A lack of deposition by the precursor alone, or a window's upper end, is therefore no sign that it's stable. In the other limit, if its carbon can also become graphite with no barrier, which may be too easy, the precursor alone first goes on depositing at 575 °C in rev-vdW-DF2.", "rev-vdW-DF2": 323.0, "r²SCAN+rVV10": 323.0, "optB88-vdW": 323.0, "RPBE": 323.0}, {"member": "Rh(acac)3", "note": "None up to 923 K in RPBE. Perhaps lower in rev-vdW-DF2, r²SCAN+rVV10 and optB88-vdW. Any metal from the precursor by itself grows at this compound face's rates, though it would soon cover the face, so such growth may be false. The precursor's carbon has no sink in the model's main runs, so any that stays shuts the face, and limits the growth by assumption. A lack of deposition by the precursor alone, or a window's upper end, is therefore no sign that it's stable.", "rev-vdW-DF2": 323.0, "r²SCAN+rVV10": 323.0, "optB88-vdW": 323.0}, {"member": "RhCp(CO)2", "note": "Perhaps lower in rev-vdW-DF2, r²SCAN+rVV10 and optB88-vdW. With shared crowding, 548 K. The precursor's carbon has no sink in the model's main runs, so any that stays shuts the face, and limits the growth by assumption. A lack of deposition by the precursor alone, or a window's upper end, is therefore no sign that it's stable. In the other limit, if its carbon can also become graphite with no barrier, which may be too easy, the precursor alone first goes on depositing at 625 °C in rev-vdW-DF2.", "rev-vdW-DF2": 323.0, "r²SCAN+rVV10": 323.0, "optB88-vdW": 323.0, "RPBE": 748.0}, {"member": "[RhCl(CO)2]2", "note": "None up to 923 K in rev-vdW-DF2, r²SCAN+rVV10, optB88-vdW and RPBE. Any metal from the precursor by itself grows at this compound face's rates, though it would soon cover the face, so such growth may be false. The precursor's carbon has no sink in the model's main runs, so any that stays shuts the face, and limits the growth by assumption. A lack of deposition by the precursor alone, or a window's upper end, is therefore no sign that it's stable. RhCl3 (which is assumed to be as volatile as RhI3) leaves as fast as its vapour pressure in the model allows at 550 to 625 °C in r²SCAN+rVV10. That rate is an upper bound, and the pressure can be several powers of ten off, so any etching, onset or end of growth there is unsure. Near or below the simulated amounts of Cl*, DFT's layers rebuild the face or react, so their saturation is unsure, and a real face may go on reacting."}]}, {"quantity": "the lowest temperature at which the precursor by itself goes on depositing if its carbon can also become graphite with no barrier, in K", "methods_and_checks": ["Our own mean-field simulations of thermal ALD on one face of the film, every 25 °C from 50 to 650 °C, with rate constants from plane-wave DFT: rev-vdW-DF2's structures and vibrations, and each functional's single points. The model has only the film's own surface and buries free carbon only where a quantity says so, so it can miss the decomposition that ends a real window. It assumes that by-products never return, so that an uphill cycle can run, that a dose of Si or B limits itself, and that just one layer of a compound film can react in a cycle, and mixes freely. It also assumes that H and a co-reactant's own species don't crowd the precursor's, though in DFT's layers they do. Many windows rest on that, so a note gives rev-vdW-DF2's value with shared crowding where it differs. Each cycle has its own list of steps, whose choice can change a carbon-bearing precursor's growth hundreds of times, and decide whether there is any. A full layer can jam, since a step's products need their whole size in it, which can give a false lack of growth. Growth counts as the film's where it's near its composition, the precursor doesn't go on depositing with its residues, and no one foreign solid stays favoured, with over one atom a nm² of its foreign elements on the face, through all the doses (in unlimited growth, the precursor's) of the last cycle, or of most of the last ones where they swing. One usually is after some dose, so a real film may be impure. Growth doesn't count as self-limited where a longer dose of the precursor, or of a co-reactant with Al or Zn, was found to raise the deposit steeply, to several layers. All four functionals put every checked deposition from a halide, a carbonyl or RuO4 too far uphill, by about half of its enthalpy's mean size, so a lack of growth, or etching, may be false even where they agree. This model missed our pass mark against published processes (70% of each outcome right, and temperatures within 50 K, better than guessing their median and 75% in order). So did an earlier version, whose cases guided its changes. It ran at its own doses, on flat faces, and is fitted to no case, but wasn't built blind to any. Growth counted, self-limited or not, at any temperature that the paper tried, unless one foreign solid stayed favoured. The figures are rev-vdW-DF2's. Its new cases are too few for a pass. Of 6 processes that grew the metal, it grew it in 3, but all of those are just old cases with one more dose. In 6 that grew an oxide or a nitride, it grew no metal, but nothing else either. For 7 precursors, its temperatures of decomposition were a mean 219 K from the published ones (42% of the absolute temperature; +162 K with its sign), or 120 K (23%; +40 K) if their carbon can become graphite, against 85 K for guessing their median. Many of the published ones are only upper bounds, and one is disputed. On the old cases, which are no test of the changes, it grew the metal in 19 of the 24 that did (RPBE in 4, and rev-vdW-DF2 in 2 if every adsorbate crowds every other), and wrongly in 3 of the 11 that didn't. It was off by 78 K (16%; +58 K) in 18 lowest reported temperatures of growth, against 47 K for guessing, and by 267 K (50%; +255 K) in 8 of decomposition, or 126 K (24%; +37 K) with graphite, against 86 K. Temperatures outside 50 to 650 °C count as those ends, and without graphite 9 of the 15 precursors didn't decompose below 650 °C. Most of the processes that grew the metal burn the ligands of Ru, Rh or Ir, and none confirms the model's growth from a chloride, or of a silicide or an aluminide. The model also missed our pass mark on published processes for Co, Cu, Ni, Pt, W and four nitrides, with no silicide or aluminide among them. They were listed beforehand, but the model was then changed after runs on closely related cycles, and a few weren't calculated. In rev-vdW-DF2 it grew the metal in 13 of 15 that did (7 if every adsorbate crowds every other, and 4 in RPBE), though two of those were only a Cu precursor's own decomposition. The count stayed at 13 until more of nitrogen's steps were added, which made it 14, but that came after these results had been seen, so the gain is no test. It grew the metal in just 2 of 12 more that had been set aside as poorer tests. It grew a conducting nitride in 2 of 10 that did, and only from 450 °C. Of 28 that gave an oxide, another nitride or nothing, it wrongly grew the conductor in 11 (4 with that crowding), and nothing in 14. With O₂ or O₃ as the only co-reactant, all 12 processes of Co, Cu, Ni and W really gave oxides, but it gave the metal in 7. It was off by a mean 122 K (23% of the absolute temperature; +89 K with its sign) in 11 lowest reported temperatures of growth, most of all on the nitrides, against 79 K for guessing their median. In 11 temperatures of decomposition, many only bounds and none on Cu or Ni, it was off by 264 K (51%; +264 K), or 135 K (26%; +84 K) with graphite, against 66 K. Those figures count as 650 °C the 2 that didn't grow below that, and the 7 that didn't decompose (1 with graphite)."], "members": [{"member": "Rh(C2H4)2Cp", "note": "No temperature can be given in RPBE. The precursor's carbon has no sink in the model's main runs, so any that stays shuts the face, and limits the growth by assumption. A lack of deposition by the precursor alone, or a window's upper end, is therefore no sign that it's stable. In the other limit, if its carbon can also become graphite with no barrier, which may be too easy, the precursor alone first goes on depositing at 600 °C in rev-vdW-DF2.", "rev-vdW-DF2": 873.0, "r²SCAN+rVV10": 923.0, "optB88-vdW": 873.0}, {"member": "Rh(CH2CHCH2)(CO)2", "note": "Any metal from the precursor by itself grows at this compound face's rates, though it would soon cover the face, so such growth may be false. The precursor's carbon has no sink in the model's main runs, so any that stays shuts the face, and limits the growth by assumption. A lack of deposition by the precursor alone, or a window's upper end, is therefore no sign that it's stable. In the other limit, if its carbon can also become graphite with no barrier, which may be too easy, the precursor alone first goes on depositing at 300 °C in rev-vdW-DF2.", "rev-vdW-DF2": 573.0, "r²SCAN+rVV10": 598.0, "optB88-vdW": 598.0, "RPBE": 498.0}, {"member": "Rh(CH2CHCH2)3", "note": "With shared crowding, 598 K. Its outcome depends on steps whose tops weren't found. Any metal from the precursor by itself grows at this compound face's rates, though it would soon cover the face, so such growth may be false. As the precursor lands, a ligand already lets go of much of its hold on the metal, so its binding includes that, and its first barriers aren't those of the whole molecule. Whether a search finds such a form is partly chance, and can make similar precursors' binding differ by over 2 eV. The precursor's carbon has no sink in the model's main runs, so any that stays shuts the face, and limits the growth by assumption. A lack of deposition by the precursor alone, or a window's upper end, is therefore no sign that it's stable. In the other limit, if its carbon can also become graphite with no barrier, which may be too easy, the precursor alone first goes on depositing at 300 °C in rev-vdW-DF2.", "rev-vdW-DF2": 573.0, "r²SCAN+rVV10": 623.0, "optB88-vdW": 598.0, "RPBE": 573.0}, {"member": "Rh(Me-amd)(CO)2", "note": "Any metal from the precursor by itself grows at this compound face's rates, though it would soon cover the face, so such growth may be false. As the precursor lands, a ligand already lets go of much of its hold on the metal, so its binding includes that, and its first barriers aren't those of the whole molecule. Whether a search finds such a form is partly chance, and can make similar precursors' binding differ by over 2 eV. The precursor's carbon has no sink in the model's main runs, so any that stays shuts the face, and limits the growth by assumption. A lack of deposition by the precursor alone, or a window's upper end, is therefore no sign that it's stable. In the other limit, if its carbon can also become graphite with no barrier, which may be too easy, the precursor alone first goes on depositing at 175 °C in rev-vdW-DF2.", "r²SCAN+rVV10": 473.0, "optB88-vdW": 423.0, "RPBE": 473.0}, {"member": "Rh(acac)(CO)2", "note": "No temperature can be given in r²SCAN+rVV10 and optB88-vdW. With shared crowding, 748 K. Any metal from the precursor by itself grows at this compound face's rates, though it would soon cover the face, so such growth may be false. As the precursor lands, a ligand already lets go of much of its hold on the metal, so its binding includes that, and its first barriers aren't those of the whole molecule. Whether a search finds such a form is partly chance, and can make similar precursors' binding differ by over 2 eV. The precursor's carbon has no sink in the model's main runs, so any that stays shuts the face, and limits the growth by assumption. A lack of deposition by the precursor alone, or a window's upper end, is therefore no sign that it's stable. In the other limit, if its carbon can also become graphite with no barrier, which may be too easy, the precursor alone first goes on depositing at 575 °C in rev-vdW-DF2.", "rev-vdW-DF2": 848.0, "RPBE": 773.0}, {"member": "Rh(acac)3", "note": "No temperature can be given in RPBE. Any metal from the precursor by itself grows at this compound face's rates, though it would soon cover the face, so such growth may be false. The precursor's carbon has no sink in the model's main runs, so any that stays shuts the face, and limits the growth by assumption. A lack of deposition by the precursor alone, or a window's upper end, is therefore no sign that it's stable.", "rev-vdW-DF2": 648.0, "r²SCAN+rVV10": 923.0, "optB88-vdW": 923.0}, {"member": "RhCp(CO)2", "note": "The precursor's carbon has no sink in the model's main runs, so any that stays shuts the face, and limits the growth by assumption. A lack of deposition by the precursor alone, or a window's upper end, is therefore no sign that it's stable. In the other limit, if its carbon can also become graphite with no barrier, which may be too easy, the precursor alone first goes on depositing at 625 °C in rev-vdW-DF2.", "rev-vdW-DF2": 898.0, "r²SCAN+rVV10": 923.0, "optB88-vdW": 873.0, "RPBE": 898.0}, {"member": "[RhCl(CO)2]2", "note": "Any metal from the precursor by itself grows at this compound face's rates, though it would soon cover the face, so such growth may be false. The precursor's carbon has no sink in the model's main runs, so any that stays shuts the face, and limits the growth by assumption. A lack of deposition by the precursor alone, or a window's upper end, is therefore no sign that it's stable. RhCl3 (which is assumed to be as volatile as RhI3) leaves as fast as its vapour pressure in the model allows at 550 to 625 °C in r²SCAN+rVV10. That rate is an upper bound, and the pressure can be several powers of ten off, so any etching, onset or end of growth there is unsure. Near or below the simulated amounts of Cl*, DFT's layers rebuild the face or react, so their saturation is unsure, and a real face may go on reacting.", "rev-vdW-DF2": 598.0, "r²SCAN+rVV10": 648.0, "optB88-vdW": 623.0, "RPBE": 648.0}]}, {"quantity": "the width of the film's window of self-limited growth up to 400 °C, in K (25 for each temperature in it)"}]}